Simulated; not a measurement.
{"formula": "Ra4PbS5", "space_group": "I4", "property": "orbital make-up of the electronic states", "method": {"name": "r²SCAN+rVV10, with Löwdin's projections of the states", "program": "our DFT code", "known_error": "In our tests on 61 crystals, our DFT code and VASP agreed within 0.05 eV on a centre and 1 point on a share nine times in ten, but another choice of orbitals often changes a share by 10 to 60% of itself, and typically moves a centre by 0.1 eV, or by 0.3 for an early metal's d and 0.7 for a metal's p."}, "notes": ["Our DFT code projects the states on free atoms' orbitals, made orthogonal by Löwdin's method, and our own script averages over energy, so counts and shares are approximate.", "A shell's centre is the mean energy of the middle 80% of its filled states, over all its element's atoms, and its marks are the means around their 10% and 90% points. Its count includes its share of the bonds, so a formally empty shell has one too.", "Energies are from the valence-band top, and states are counted down to −17 eV. A shell may have gaps between its marks, so its centre is a mean and needn't be a level. Weight in a distant band can pull a mark far out, and the centre too.", "The shares of the highest filled and the lowest empty state are means over any states that are degenerate with them. Those within 0.3 eV can differ, since a flatter band nearby can outweigh that state.", "The rest of the states lies in shells that aren't named, such as most elements' outer s, or in no orbital, as between the atoms. Most metals' empty p shells aren't projected on, so their neighbours' counts and shares take in part of that weight.", "The empty d shell of Ra is projected on for the shares, and not for the counts.", "The d shell of Ra is wide enough to take in part of the neighbours' states, so its weight in the filled states can be too high.", "These states are calculated without spin–orbit coupling, which would split Pb 6p.", "The remaining notes are on the crystal's structure and ground state.", "Nearly all the compounds of Ra from which the hull is built are copies of like elements' compounds, so a missing competing phase is likelier than usual.", "The gap in r²SCAN+rVV10 is typically 20 to 30% too narrow, by our tests.", "With spin–orbit coupling a gap in r²SCAN+rVV10 is usually too narrow, so it needn't be nearer the real one than the gap without."], "values": {"filled_shells": {"Pb 6s": {"electrons_per_atom": 1.9, "centre_eV": -6.45, "lower_mark_eV": -8.6, "upper_mark_eV": -1.9}, "Pb 6p": {"electrons_per_atom": 1.6, "centre_eV": null, "lower_mark_eV": null, "upper_mark_eV": -1.0}, "S 3p": {"electrons_per_atom": 5.3, "centre_eV": -0.95, "lower_mark_eV": -2.2, "upper_mark_eV": -0.3}}, "shares_within_0.3_eV_of_the_valence_band_top_percent": {"S 3p": 75, "Pb 6s": 11, "Ra 6d": 9, "Pb 6p": 2, "the rest": 4}, "shares_within_0.3_eV_of_the_conduction_band_bottom_percent": {"Ra 6d": 93, "S 3p": 3, "the rest": 4}, "shares_of_the_highest_filled_state_percent": {"S 3p": 65, "Pb 6s": 17, "Ra 6d": 12, "Pb 6p": 3, "the rest": 3}, "shares_of_the_lowest_empty_state_percent": {"Ra 6d": 96, "S 3p": 1, "the rest": 3}}, "structure": {"cell": {"a": 10.205, "c": 6.537}, "sites": [["Ra", "8c", 0.0999, 0.298, 0], ["Pb", "2a", 0, 0, 0.4773], ["S", "2a", 0, 0, 0.0637], ["S", "8c", 0.0959, 0.2908, 0.4994]], "relaxed_in": "r²SCAN+rVV10", "starting_structure": "a guess, made by putting other elements into another crystal's structure, with its cell estimated from like compounds, by learned potentials and a fit to DFT's volumes"}, "ground_state": {"method": "r²SCAN+rVV10", "program": "our DFT code", "energy_above_hull_meV_per_atom": 10, "magnetic_order": "none"}, "notes_on_the_results": {"notes": ["Part of Pb 6p lies far down, among the s bands, which pull its lower mark down to −10.7 eV, and can pull its centre too, which comes out at −2.54 eV, so neither is given as a value."]}, "run_times": {"this_property": ["Our DFT code, r²SCAN+rVV10 single point with density of states, 2 runs (10 atoms, 5×5×5 k-mesh, 10×10×10 k-mesh for the density of states): 75 to 90 s each on 16 vCPUs (Intel Xeon).", "Of these, the runs added for the analysis of the shells (methods run: r²SCAN+rVV10) used 20 vCPU-minutes.", "Of these, the runs added for the analysis of the band edges (methods run: r²SCAN+rVV10) used 24 vCPU-minutes.", "A calculation may also rest on runs that weren't added for it."]}}